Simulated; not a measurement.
{"property": "nucleation of a metal on a surface: a small cluster, flat against heaped", "metal": "Pd", "atoms": 4, "substrate": "α-cristobalite SiO₂(101) with 2.4 OSiMe₃ and 2.4 OH per nm²", "series": ["Pd clusters on α-cristobalite SiO₂(101) with 2.4 OSiMe₃ and 2.4 OH per nm², by the number of atoms", "Clusters of 4 atoms on α-cristobalite SiO₂(101) with 2.4 OSiMe₃ and 2.4 OH per nm², by the metal", "Clusters of 4 Pd atoms, by the substrate"], "slab": "The slab was cut from the bulk crystal, with two sheets of tetrahedra. Its lowest layers are held at the bulk's places, and their cut bonds are capped with H. Its top was annealed with the learned potential PET-MAD-S 1.6, and r²SCAN+rVV10 then chose among several forms. SiMe₃ took the place of H in half of the silanols. Its cell has 160 atoms. The groups are crowded, and this is one of several ways to place them.", "method": "Plane-wave PAW DFT, with a dipole correction, a 2×2 k-mesh and 0.03 eV of Gaussian smearing, from which the energies are extrapolated to none. r²SCAN+rVV10 (cutoff 570 eV) chose the structures. PBEsol (510 eV) and rev-vdW-DF2 (510 eV) relaxed those again wherever they give a value, with no wider search. All are on r²SCAN+rVV10's lattice. HSE06+D3(BJ) (510 eV) gives single points on r²SCAN+rVV10's structures. In the DFT code each final energy had a search for lower electronic states with collinear spins, which doesn't try every magnetic order. There is no spin–orbit, zero-point or thermal term, and no vibrations were calculated. The free atom is in each method's lowest state, which needn't be the real atom's.", "search": "The learned potentials PET-MAD-S v1.6.0 and PET-OMat-S v1.0.0 (with D3) and a third one relaxed 490 random, grown and altered starts, and any that split or came within 4.3 Å of its periodic image was dropped. r²SCAN+rVV10 at 450 eV on a 1×1 k-mesh shifted off Γ began to relax 20 of their low structures, and went on with 5, of which 3 had the full settings. A potential also chose some of the relaxations' steps, but every structure here ends on DFT's own forces (at most 0.06 eV/Å, or 0.08 in the other relaxed methods).", "definitions": "A cluster is heaped if an atom sits on top of others, or stands over 1.2 Å above one and clearly further from the slab, so an upright one counts. Any other is called flat, and can be tilted, puckered or even three-dimensional. Either may be a saddle. One under which a bond of the slab has parted counts apart, as reacted. Reactions, alloying and defects weren't searched for. But for their difference, the energies are of the lower of flat and heaped, and a positive binding is a gain.", "known_errors": "This method missed our own marks against measurements. In r²SCAN+rVV10, dimers' binding on metals had a median error of 47% (0.09 eV; always guessing the measured median gives 34%), too strong in 6 of 14, with the right sign in 10 of 11 changes over 0.1 eV. Lone atoms' binding, nearly all on metals, had a median error of 26% (0.53 eV; always guessing the measured median gives 15%), too strong in 21 of 26, with the right sign in 48 of 62 changes over 0.1 eV. Whether the flat cluster of six is the lower gave the observed wetting in 50 of 59 pairs, and wrongly said 'wets' in 9 and 'does not wet' in 0, while guessing that metals alone are wetted gets 50. No nitride, silica or passivated face was among these. A search of twice the effort from another seed, on 25 random pairs of this sort, ended over 0.1 eV lower for 8 of 129 structures and as much higher for 1 (by at most 1.2 eV, or 11% of that one's binding against free atoms). It found 6 forms that the first hadn't, and missed 3. With a denser mesh (and a metal one layer thicker) or a wider sheet, the binding per atom of 12 clusters of four against free atoms moved by at most 0.09 eV (2%). Heaped less flat moved by at most 0.11 eV (10% of its mean size), but for one case whose new search missed the lowest heap, by 2.0 eV.", "doubts": ["Bulk Pd is magnetic in r²SCAN+rVV10, which the real metal isn't.", "Some of these results are doubtful; see the notes after them."], "note": "Its flat form's atoms differ in height by 1.7 Å, so that form isn't a level layer.", "energies_eV": {"heaped less flat, for the whole cluster (positive if flat is lower)": {"r²SCAN+rVV10": -0.35, "PBEsol": -0.3, "rev-vdW-DF2": -0.38, "HSE06+D3(BJ)": -0.4}, "binding per atom, against lone adatoms": {"r²SCAN+rVV10": 0.59, "PBEsol": 0.39, "rev-vdW-DF2": 0.56, "HSE06+D3(BJ)": 0.46}, "binding of the last atom, against a lone adatom": {"r²SCAN+rVV10": 1.47, "PBEsol": 1.02, "rev-vdW-DF2": 1.28}, "energy per atom over the bulk metal": {"r²SCAN+rVV10": 1.96, "PBEsol": 2.03, "rev-vdW-DF2": 1.91}, "binding per atom, against free atoms": {"r²SCAN+rVV10": 2.48, "PBEsol": 2.41, "rev-vdW-DF2": 2.11, "HSE06+D3(BJ)": 1.89}, "binding against two clusters, of 2 and 2 atoms": {"r²SCAN+rVV10": 1.81, "PBEsol": 1.08, "rev-vdW-DF2": 1.63, "HSE06+D3(BJ)": 1.36}}, "agreement_on_the_sign": {"heaped less flat, for the whole cluster (positive if flat is lower)": "all 4 methods agree", "binding per atom, against lone adatoms": "all 4 methods agree"}, "structures_in_r²SCAN+rVV10": {"surface_cell_ang": [[12.86, 0.0], [-2.05, 12.69]], "flat": {"shape": "three-dimensional", "raised_atoms": 0, "distances_between_neighbours_ang": [2.49, 2.53, 2.55, 2.55, 2.57], "each_atom's_nearest_in_the_slab_ang": ["H 2.09, C 2.49, O 2.81", "H 2.08, H 2.24, C 2.58", "H 2.17, O 2.34", "H 2.00, H 2.25, C 2.50"], "heights_over_the_clean_slab's_highest_atom_but_H_ang": [-1.86, -0.31, -2.01, -1.1], "largest_move_of_a_slab_atom_but_H_ang": 0.54, "bader_charge_e": 0.06, "atoms'_Hirshfeld_moments_muB": [0.4, 0.4, 0.6, 0.4], "moment_of_the_cell_muB": 2.0, "highest_filled_and_lowest_empty_level_on_the_mesh_from_the_vacuum_eV": [-4.06, -3.22], "binding_within_the_cluster_lifted_off_and_frozen_eV": 7.18, "binding_of_that_frozen_cluster_to_the_slab_eV": 2.37, "distance_to_its_periodic_image_ang": 9.4, "atoms_from_its_middle_ang": ["Pd 0.16 -1.33 -0.54", "Pd 1.57 0.11 1.01", "Pd 0.14 1.23 -0.69", "Pd -1.87 -0.01 0.22"], "nearest_slab_atoms_ang": ["H -3.54 0.62 -0.69", "H 3.24 1.27 0.60", "H 0.58 -3.16 0.38", "H 0.16 3.02 0.53", "H 2.31 1.98 1.99", "H -3.68 1.01 1.10", "O -0.94 2.67 -2.18", "H 2.27 -0.39 -1.34", "H 1.25 -3.39 -1.28", "C 0.55 -3.79 -0.53", "C -4.02 1.27 0.08", "C 3.10 2.18 1.24", "H -0.45 -3.82 -0.96", "H -4.17 -1.34 0.73", "H -1.65 -2.45 1.35", "O -1.11 -1.79 -3.00", "O -0.11 0.64 -3.57", "H -3.71 2.30 -0.13", "C 0.76 3.95 0.47", "H -1.42 3.49 -2.00", "O 2.70 3.10 -1.45", "Si -0.94 2.01 -3.67", "O 2.99 -0.48 -2.00", "H 0.32 4.60 -0.29"]}, "heaped": {"shape": "three-dimensional", "raised_atoms": 1, "distances_between_neighbours_ang": [2.52, 2.52, 2.55, 2.59, 2.62, 2.71], "each_atom's_nearest_in_the_slab_ang": ["H 2.17, H 2.36, O 2.47, C 2.60", "H 2.80, H 3.10, H 3.19, H 3.19", "H 2.07, O 2.30", "H 2.02, C 2.51"], "heights_over_the_clean_slab's_highest_atom_but_H_ang": [-2.06, 0.12, -1.79, -0.5], "largest_move_of_a_slab_atom_but_H_ang": 0.46, "bader_charge_e": 0.05, "atoms'_Hirshfeld_moments_muB": [0.4, 0.6, 0.5, 0.4], "moment_of_the_cell_muB": 2.0, "highest_filled_and_lowest_empty_level_on_the_mesh_from_the_vacuum_eV": [-3.64, -3.07], "binding_within_the_cluster_lifted_off_and_frozen_eV": 7.54, "binding_of_that_frozen_cluster_to_the_slab_eV": 2.37, "distance_to_its_periodic_image_ang": 10.4, "atoms_from_its_middle_ang": ["Pd 0.18 -1.26 -1.00", "Pd 0.92 -0.24 1.18", "Pd 0.41 1.33 -0.73", "Pd -1.51 0.17 0.55"], "nearest_slab_atoms_ang": ["H -3.33 0.11 -0.32", "H 0.55 3.09 0.36", "H 0.81 -3.09 -0.02", "O -0.50 2.62 -2.40", "H 2.33 -0.55 -1.67", "H -3.59 1.31 1.03", "O -0.76 -1.80 -3.22", "C -3.78 1.09 -0.03", "H 1.48 -3.37 -1.66", "C 0.82 -3.78 -0.89", "H -1.43 -2.39 1.12", "H -0.19 -3.88 -1.29", "H -3.33 1.87 -0.64", "H 3.10 1.48 0.82", "H -0.90 3.48 -2.22", "C 1.12 4.03 0.21", "O 0.28 0.59 -3.82", "Si 0.17 -0.96 -4.26", "O 3.15 -0.61 -2.20", "H -4.22 -1.66 0.80", "H 0.62 4.62 -0.57", "O 3.05 3.11 -1.70", "O -2.37 -3.28 -1.72", "Si -0.55 1.96 -3.90"]}}, "states_in_HSE06+D3(BJ)": {"flat": {"moment_of_the_cell_muB": 2.0, "highest_filled_and_lowest_empty_level_on_the_mesh_from_the_vacuum_eV": [-4.6, -2.65]}, "heaped": {"moment_of_the_cell_muB": 2.0, "highest_filled_and_lowest_empty_level_on_the_mesh_from_the_vacuum_eV": [-4.33, -2.52]}, "clean slab": {"band_edges_from_the_vacuum_on_a_2x2_mesh_through_Gamma_eV": [-7.51, -0.78]}, "D3's_part_of_heaped_less_flat_which_can_jump_with_coordination_eV": 0.11}, "lone_adatom": {"binding_against_the_free_atom_eV": {"r²SCAN+rVV10": 1.89, "PBEsol": 2.02, "rev-vdW-DF2": 1.55, "HSE06+D3(BJ)": 1.43}, "in_r²SCAN+rVV10": {"each_atom's_nearest_in_the_slab_ang": ["H 1.88, H 1.91, H 2.03, C 2.31, C 2.32"], "heights_over_the_clean_slab's_highest_atom_but_H_ang": [-1.42], "largest_move_of_a_slab_atom_but_H_ang": 0.6, "bader_charge_e": 0.0, "atoms'_Hirshfeld_moments_muB": [0.0], "moment_of_the_cell_muB": 0.0, "highest_filled_and_lowest_empty_level_on_the_mesh_from_the_vacuum_eV": [-4.72, -1.04]}}, "free_atom's_unpaired_electrons": {"r²SCAN+rVV10": 0.0, "PBEsol": 0.0, "rev-vdW-DF2": 0.0, "HSE06+D3(BJ)": 0.0}, "bulk_metal_cohesive_energy_eV": {"r²SCAN+rVV10": 4.44, "PBEsol": 4.44, "rev-vdW-DF2": 4.02}, "clean_slab_in_r²SCAN+rVV10": {"band_edges_from_the_vacuum_on_a_2x2_mesh_through_Gamma_eV": [-6.86, -0.93]}, "other_runs": "Those of the lone adatom, the clean slab and the other references are in this pair's record of two atoms, and each smaller cluster's in its own.", "notes_on_the_results": {"doubts": ["Under the lone adatom, a slab atom over 4.5 Å away moved by 0.6 Å, so its energy may include a change of the surface itself.", "The lone adatom lies 1.4 Å below the slab's highest atom but H, and so in the surface or a hollow of it.", "Under the flat cluster of 3, a slab atom over 4.5 Å away moved by 0.7 Å, so its energy may include a change of the surface itself.", "An atom of the flat cluster of 3 lies 1.9 Å below the slab's highest atom but H, and so in the surface or a hollow of it.", "Under the heaped cluster of 3, a slab atom over 4.5 Å away moved by 0.8 Å, so its energy may include a change of the surface itself.", "An atom of the heaped cluster of 3 lies 2.5 Å below the slab's highest atom but H, and so in the surface or a hollow of it.", "Under the flat cluster, a slab atom over 4.5 Å away moved by 0.5 Å, so its energy may include a change of the surface itself.", "An atom of the flat cluster lies 2.0 Å below the slab's highest atom but H, and so in the surface or a hollow of it.", "Under the heaped cluster, a slab atom over 4.5 Å away moved by 0.5 Å, so its energy may include a change of the surface itself.", "An atom of the heaped cluster lies 2.1 Å below the slab's highest atom but H, and so in the surface or a hollow of it.", "With 1, 2 and 3 Pd a reacted structure lies lower in r²SCAN+rVV10, so the intact ones that the energies use are only metastable."]}, "run_times": ["relaxations with a learned potential, and not DFT, 5 runs (164 atoms): 1 to 46 s each on one shared H100.", "search for a cluster's structures on the learned potential PET-MAD-S v1.6.0 (164 atoms): 1,921 s on 8 vCPUs (AMD EPYC).", "search for a cluster's structures on the learned potential PET-OMat-S v1.0.0 (164 atoms): 2,945 s on 8 vCPUs (AMD EPYC).", "r²SCAN+rVV10 points of a first look at a cluster, in the DFT code, 12 runs (164 atoms): 13 to 16 s each on one H100.", "r²SCAN+rVV10 points of a first look at a cluster (first steps chosen on PET-MAD-S v1.6.0, corrected to them), in the DFT code, 3 runs (164 atoms): 25 to 49 s each on one H100.", "r²SCAN+rVV10 points of a first look at a cluster (first steps chosen on PET-OMat-S v1.0.0, corrected to them), in the DFT code, 5 runs (164 atoms): 20 to 23 s each on one H100.", "r²SCAN+rVV10 points that relax a cluster, in the DFT code, 5 runs (164 atoms): 15 to 24 s each on one H100.", "r²SCAN+rVV10 points that relax a cluster, with the search for lower states, in the DFT code, 3 runs (164 atoms): 31 to 51 s each on one H100.", "PBEsol points that relax a cluster, with the search for lower states, in the DFT code, 2 runs (164 atoms): 44 to 49 s each on one H100.", "rev-vdW-DF2 points that relax a cluster, with the search for lower states, in the DFT code, 2 runs (164 atoms): 38 to 42 s each on one H100.", "HSE06+D3(BJ) single point of a cluster on its slab, with the search for lower states, in the DFT code, 2 runs (164 atoms): 120 to 121 s each on one H100.", "r²SCAN+rVV10 single points of a cluster lifted off its slab, with the search for lower states, in the DFT code, 2 runs (4 atoms): 12 s each on one H100."]}